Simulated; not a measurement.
{"property": "energy of slip along a plane", "host": "CdTe", "host_structure": "zinc-blende", "slip": "slip by 1/6[1 1 -2] on (1 1 1), in the glide set", "condition": "+3% of normal strain", "series": ["The slip by 1/6[1 1 -2] on (1 1 1), in the glide set in zinc-blende CdTe, by normal strain"], "definition": "It's the generalised stacking-fault energy: the excess over the perfect crystal, for each unit of area, as the crystal above a plane slips on that below. Its highest value is the unstable fault energy, and isn't a dislocation's Peierls barrier. On the straight path the atoms and the cell relax only along the normal. No atom relaxes along the vector, and the plane keeps its smallest cell, so a lower route may exist. The strain lies along the normal, with the plane's lattice held. Every functional's energy is at r²SCAN's constant normal stress, and counts the work done against that, which is most of the strain's effect, so their agreement on it says little.", "method": "r²SCAN, with plane waves and PAW, in a leaning periodic cell of 12 atoms with no vacuum, and one slip plane in its 23 Å. The learned potential PET-MAD mapped 99 shifts, up to 0.9 Å to either side of the straight path, in the unstrained neutral crystal. It found no route over 4% lower, and r²SCAN's top fell by under 2% when it was shaken and freed sideways. The plane waves faded out smoothly about a cutoff of 390 eV, with Gaussian smearing of 0.05 eV, and energies are taken to zero width. It was relaxed on 6×6×1 k-points, and its energy is on 10×10×1. The DFT code's search for lower electronic states ran on each final structure, and included magnetic ones. HSE06, PBEsol and LDA repeated the highest points and the end as single points on r²SCAN's structures, at 300, 300 and 300 eV. The structures were scaled by 0.990 for PBEsol and 0.977 for LDA, which brings the pure host to that functional's own volume. HSE06 took the coarser mesh, and its energies add r²SCAN's change from that to the finer one. There is no spin–orbit coupling, and no vibration or temperature. Neighbours are listed out to 3.46 Å, or to 1.22 times the nearest one's distance if that is more.", "known_errors": "The energy of slip hasn't been checked against measurements. Cells half as long again moved six curves' tops by 0.3% on average. A search on a wider grid, with about four times the points, found no lower unbroken path for any of 20 curves drawn at random. The effect of strain or of carriers hasn't been checked against measurements.", "geometry_r2SCAN": {"vector_in_the_printed_cells_ang": [2.318, 1.338, 0.0], "its_length_ang": 2.677, "gap_between_the_atomic_planes_ang": 1.015}, "straight_path": {"highest_energy_mJ_per_m2": {"r2SCAN": 436, "HSE06": 426, "PBEsol": 471, "LDA": 529}, "its_share_of_the_vector": 0.5, "steepest_slope_r2SCAN_GPa": 5.49, "curve_r2SCAN": {"share_of_the_vector": [0.1, 0.2, 0.3, 0.4, 0.5, 0.6, 0.7, 0.8, 0.9, 1.0], "energy_mJ_per_m2": [82.7, 226, 343, 413, 436, 414, 346, 231, 88.3], "restoring_stress_GPa": [5.07, 5.13, 3.5, 1.7, 0.03, -1.65, -3.45, -5.08, -5.03, 0.0], "expansion_along_the_normal_ang": [0.06, 0.17, 0.26, 0.32, 0.33, 0.32, 0.26, 0.18, 0.07, 0.01], "gap_on_the_mesh_eV": [1.46, 1.22, 1.03, 0.92, 0.88, 0.92, 1.04, 1.22, 1.45, 1.58], "shortest_distance_across_the_plane_ang": ["Te–Cd 2.77", "Te–Cd 2.74", "Te–Cd 2.72", "Te–Cd 2.72", "Te–Cd 2.71", "Te–Cd 2.72", "Te–Cd 2.72", "Te–Cd 2.74", "Te–Cd 2.78", "Te–Cd 2.86"]}, "at_the_highest_point_r2SCAN": {"on_the_coarser_mesh_mJ_per_m2": 435, "nearest_inequivalent_atoms": [{"element": "Te", "height_ang": -4.59, "neighbours_ang": "3 Cd at 2.865, 1 Cd at 2.870", "bader_charge_e": -0.62}, {"element": "Cd", "height_ang": -3.57, "neighbours_ang": "1 Te at 2.860, 3 Te at 2.865", "bader_charge_e": 0.65}, {"element": "Te", "height_ang": -0.71, "neighbours_ang": "2 Cd at 2.715, 1 Cd at 2.860", "bader_charge_e": -0.65}, {"element": "Cd", "height_ang": 0.71, "neighbours_ang": "2 Te at 2.715, 1 Te at 2.845", "bader_charge_e": 0.62}, {"element": "Te", "height_ang": 3.55, "neighbours_ang": "1 Cd at 2.845, 3 Cd at 2.868", "bader_charge_e": -0.62}, {"element": "Cd", "height_ang": 4.58, "neighbours_ang": "4 Te at 2.869", "bader_charge_e": 0.63}], "cell_ang": [[4.637, 0.0, 0.0], [2.318, 4.016, 0.0], [1.159, 0.669, 23.732]], "atoms_ang": ["Cd 2.318 1.339 0.422", "Te 2.318 1.339 3.292", "Cd 4.637 2.677 4.321", "Te 4.637 2.677 7.191", "Cd 6.955 4.016 8.211", "Te 6.955 4.016 11.071", "Cd 3.478 2.008 12.483", "Te 3.478 2.008 15.328", "Cd 5.796 3.346 16.356", "Te 5.796 3.346 19.226", "Cd 1.159 0.669 20.255", "Te 1.159 0.669 23.125"]}}, "energy_at_the_straight_path's_end_mJ_per_m2": {"HSE06": 9.0}, "perfect_crystal_r2SCAN": {"space_group": "F-43m (216)", "unstrained_cell_to_which_the_indices_refer": {"a_ang": 6.558, "b_ang": 6.558, "c_ang": 6.558, "alpha": 90.0, "beta": 90.0, "gamma": 90.0}, "bulk_modulus_at_fixed_shape_and_sites_GPa": 40, "unstrained_gap_eV": 1.17, "stress_xx_yy_zz_GPa_tension_positive": [0.7, 0.7, 1.9], "atoms": [{"element": "Cd", "neighbours_ang": "3 Te at 2.863, 1 Te at 2.885", "bader_charge_e": 0.63}, {"element": "Te", "neighbours_ang": "3 Cd at 2.863, 1 Cd at 2.885", "bader_charge_e": -0.63}]}, "run_times": ["r²SCAN relaxation of the perfect crystal, in the DFT code (2 atoms): 9 s on 8 vCPUs (AMD EPYC).", "a search of paths of slip on the learned potential PET-MAD (6 atoms): 28 s on 16 vCPUs (AMD EPYC).", "r²SCAN single points of the perfect crystal, in the DFT code (12 atoms): 41 s on 8 vCPUs (Intel Xeon).", "r²SCAN relaxations and single points along a slip, in the DFT code, 2 runs (12 atoms): 199 to 536 s each on 16 vCPUs (Intel Xeon, Intel Xeon 6975P-C).", "HSE06 single points on r²SCAN's structures, in the DFT code (12 atoms): 150 s on 16 vCPUs (AMD EPYC).", "PBEsol search for the perfect crystal's volume, in the DFT code (2 atoms): 4 s on 8 vCPUs (AMD EPYC).", "PBEsol single points on r²SCAN's structures, in the DFT code (12 atoms): 29 s on 16 vCPUs (AMD EPYC).", "LDA search for the perfect crystal's volume, in the DFT code (2 atoms): 3 s on 8 vCPUs (AMD EPYC).", "LDA single points on r²SCAN's structures, in the DFT code (12 atoms): 22 s on 16 vCPUs (AMD EPYC)."]}